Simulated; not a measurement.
{"formula": "V3AsSe3", "space_group": "P6_3/m", "property": "magnetic ground state among collinear orders", "method": {"name": "r²SCAN", "program": "dft", "known_error": "On metals of V to Ni other than oxides and halides in our tests, it told rightly whether a magnet has a net moment or is an antiferromagnet in 82 of 96, made strong magnets' net moments 14% too large on average, and gave moments to 13 of 22 that have no magnetic order. Its competing phases and elements may have used any of our builds. Put on one zero, their energies agreed within 0.13 meV per atom in nine of ten, but about one magnetic run in fifty ended in another state."}, "notes": ["The moments are spins alone, and a site's is that within a sphere whose radius is about 0.4 of its atom's shortest bond.", "Plain r²SCAN's moments in the antiferromagnetic metals that we tested were about right where the measured ones are large, but 1 to 2 μB too high where those are about 2 μB or less. Plain r²SCAN also gives moments, small or large, to many metals that have no magnetic order.", "r²SCAN's large moments on V made several metals' volumes over 5% too large in our tests."], "caution": "Some of these results are doubtful; see the notes after them.", "structure": {"cell": {"a": 9.663, "c": 3.551}, "sites": [["V", "6h", 0.4939, 0.1334, 0.25], ["As", "2c", "1/3", "2/3", 0.25], ["Se", "6h", 0.3486, 0.3028, 0.25]], "relaxed_in": "r²SCAN", "starting_structure": "a guess, made by putting other elements into a structure that a learned potential had relaxed, and scaling its cell"}, "values": {"magnetic_order": "antiferromagnetic", "kind_of_order_is_decided_in_this_method": true, "net_moment_μB_per_formula_unit": 0.0, "site_moments_μB": {"V": [1.64, -1.64, 1.59, -1.59, 1.54, -1.54], "Se": [0.03, -0.03]}, "list_of_orders": [{"order": "the ground state's order (spins opposed in 2/3 of the V–V pairs at 3.14 Å and half at 3.18 Å)", "energy_meV_per_magnetic_atom": -112}, {"order": "spins opposed in none of the V–V pairs at 3.14 Å and all at 3.18 Å", "energy_meV_per_magnetic_atom": -97}, {"order": "spins opposed in none of the V–V pairs at 3.14 Å and half at 3.18 Å", "energy_meV_per_magnetic_atom": -87}, {"order": "spins opposed in 2/3 of the V–V pairs at 3.14 Å and all at 3.18 Å", "energy_meV_per_magnetic_atom": -86}, {"order": "parallel spins", "energy_meV_per_magnetic_atom": 0}]}, "ground_state": {"method": "r²SCAN", "program": "dft", "energy_above_hull_meV_per_atom": 59}, "notes_on_the_results": {"notes": ["By their coarse meshes of k-points, the list's energies can be several meV off.", "Spins are opposed in 2/3 of the V–V pairs at 3.14 Å and in half at 3.18 Å.", "This is the lowest state found from 18 collinear starts. The list's distances and energies, per V, are from rougher runs with fewer k-points, on one structure close to the final one. With the two compared states relaxed and with the full k-points, this state lies 89 meV per V below parallel spins. The list leaves out further states, from −52 up.", "By our own fit to the orders' energies, the couplings compete. So a non-collinear order, which this search leaves out, is likely to be lower on the undistorted crystal, although this order's distortion can make up for that.", "In its magnetic order, a distortion strains the crystal by up to 0.8% and shifts atoms by up to 0.05 Å, which is averaged out in the structure that is given. Before that averaging, 2/3 of V has 4 Se at 2.49 to 2.65 Å and 1/3 has 4 Se at 2.49 to 2.62 Å."]}}